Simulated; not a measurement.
{"series": "Wet etching by OH⁻ with N(CH₃)₄⁺, with 3 further water molecules: Ge–SiH₃, with OH or SiH₃ on the centre", "what_changes": "the number of SiH₃ groups on the centre", "about": "These values are gathered from the members' own records, and the series may have further members that aren't given here. A pair of members is compared in the methods that have both. The methods disagree on it if two put it in opposite orders, each by more than any stated margin, and it's otherwise too close to tell if one is within that margin. Signs are counted likewise. A percentage is null where the mean size is within the margin. Agreement between methods doesn't show that they're right.", "quantities": [{"quantity": "the free-energy barrier at 25 °C, in kJ/mol, as the largest rise from the separate reactants, their complex or an intermediate", "methods_and_checks": ["Each cluster is a free molecule, whose name gives the bond that breaks after a dash, or as atoms 1 and 2 of its SMILES, and one step's rate isn't a film's etch rate. The functionals' values are def2-TZVPD single points by PySCF 2.15.1, in SMD water unless another continuum is named, on B3LYP-D4's structures, which a learned potential proposed, and with B3LYP-D4's vibrations. Any CCSD(T) is Psi4 1.11's DLPNO, with MP2's correction to the basis limit and ωB97M-V's solvation. The separate reactants are the cluster alone, and the etchant with its waters, each at 1 mol/L but for water, which is pure. Every method's barrier is along the path whose top is the lowest found by ωB97M-V, though it may start from a minimum beside that path, and every method's highest free energy is on that same path, which needn't be the lowest by the other methods. These calculations missed their check against measurements. ωB97M-V's barriers are 13 kJ/mol (17%) off on average for molecules in water, and order 49 of 53 clearly different pairs rightly, but its differences are about as far off as the measured ones are large. Against films' etch rates it's 27 kJ/mol (30%) off for Si, Ge and their compounds, and 44 (54%) too low for metals' oxides. It orders only 24 of 35 clear pairs of films rightly, and wrongly makes nitride faster than silica in dilute HF, and Ge slower than Si in H₂O₂.", "Water's own path also runs in such a bath, so a barrier above water's doesn't mean that this etchant slows the step.", "The etchant's parts start together, and the cost of bringing them together from a dilute bath is left out."], "members": [{"member": "Ge(OH)₃–SiH₃", "note": "Associative. Its zero leaves out the coming together of C₄H₁₂N⁺ and OH⁻ from a dilute bath, whose free energy is +6 kJ/mol by ωB97M-V at 1 mol/L, from three waters round each.", "ωB97M-V": 80.9, "PBE0-D3(BJ)": 82.6, "r²SCAN-D4": 86.8, "LC-ωPBE-D3(BJ)": 94.5, "ωB97M-V in C-PCM": 80.9}, {"member": "Ge(SiH₃)(OH)₂–SiH₃", "note": "Associative. Its zero leaves out the coming together of C₄H₁₂N⁺ and OH⁻ from a dilute bath, whose free energy is +6 kJ/mol by ωB97M-V at 1 mol/L, from three waters round each.", "ωB97M-V": 68.1, "PBE0-D3(BJ)": 67.3, "r²SCAN-D4": 72.6, "LC-ωPBE-D3(BJ)": 78.8, "ωB97M-V in C-PCM": 62.0}, {"member": "Ge(SiH₃)₂(OH)–SiH₃", "note": "Associative. Its zero leaves out the coming together of C₄H₁₂N⁺ and OH⁻ from a dilute bath, whose free energy is +6 kJ/mol by ωB97M-V at 1 mol/L, from three waters round each.", "ωB97M-V": 84.2, "PBE0-D3(BJ)": 85.5, "r²SCAN-D4": 87.7, "LC-ωPBE-D3(BJ)": 95.2, "ωB97M-V in C-PCM": 82.1}, {"member": "Ge(SiH₃)₃–SiH₃", "note": "Direct. Its zero leaves out the coming together of C₄H₁₂N⁺ and OH⁻ from a dilute bath, whose free energy is +6 kJ/mol by ωB97M-V at 1 mol/L, from three waters round each.", "ωB97M-V": 127.5, "PBE0-D3(BJ)": 124.6, "r²SCAN-D4": 119.9, "LC-ωPBE-D3(BJ)": 137.3, "ωB97M-V in C-PCM": 125.3}], "agreement": {"margin": 4.0, "all methods": {"on_each_member's_sign": {"agree": 4, "disagree": 0}, "on_each_pair's_order": {"agree": 5, "disagree": 0, "too_close_to_tell": 1}}, "PBE0-D3(BJ) against ωB97M-V": {"on_each_member's_sign": {"agree": 4, "disagree": 0}, "on_each_pair's_order": {"agree": 5, "disagree": 0, "too_close_to_tell": 1}, "mean_difference": -0.175, "mean_absolute_difference_as_percent_of_the_mean_size": 1.9, "mean_absolute_difference_in_changes_between_members_as_percent_of_their_mean_size": 8.8}, "r²SCAN-D4 against ωB97M-V": {"on_each_member's_sign": {"agree": 4, "disagree": 0}, "on_each_pair's_order": {"agree": 5, "disagree": 0, "too_close_to_tell": 1}, "mean_difference": 1.57, "mean_absolute_difference_as_percent_of_the_mean_size": 6.0, "mean_absolute_difference_in_changes_between_members_as_percent_of_their_mean_size": 22.9}, "LC-ωPBE-D3(BJ) against ωB97M-V": {"on_each_member's_sign": {"agree": 4, "disagree": 0}, "on_each_pair's_order": {"agree": 5, "disagree": 0, "too_close_to_tell": 1}, "mean_difference": 11.3, "mean_absolute_difference_as_percent_of_the_mean_size": 12.5, "mean_absolute_difference_in_changes_between_members_as_percent_of_their_mean_size": 6.4}, "ωB97M-V in C-PCM against ωB97M-V": {"on_each_member's_sign": {"agree": 4, "disagree": 0}, "on_each_pair's_order": {"agree": 5, "disagree": 0, "too_close_to_tell": 1}, "mean_difference": -2.6, "mean_absolute_difference_as_percent_of_the_mean_size": 2.9, "mean_absolute_difference_in_changes_between_members_as_percent_of_their_mean_size": 10.1}}}, {"quantity": "the path's highest free energy above the separate reactants at 25 °C, in kJ/mol", "methods_and_checks": ["Each cluster is a free molecule, whose name gives the bond that breaks after a dash, or as atoms 1 and 2 of its SMILES, and one step's rate isn't a film's etch rate. The functionals' values are def2-TZVPD single points by PySCF 2.15.1, in SMD water unless another continuum is named, on B3LYP-D4's structures, which a learned potential proposed, and with B3LYP-D4's vibrations. Any CCSD(T) is Psi4 1.11's DLPNO, with MP2's correction to the basis limit and ωB97M-V's solvation. The separate reactants are the cluster alone, and the etchant with its waters, each at 1 mol/L but for water, which is pure. Every method's barrier is along the path whose top is the lowest found by ωB97M-V, though it may start from a minimum beside that path, and every method's highest free energy is on that same path, which needn't be the lowest by the other methods. These calculations missed their check against measurements. ωB97M-V's barriers are 13 kJ/mol (17%) off on average for molecules in water, and order 49 of 53 clearly different pairs rightly, but its differences are about as far off as the measured ones are large. Against films' etch rates it's 27 kJ/mol (30%) off for Si, Ge and their compounds, and 44 (54%) too low for metals' oxides. It orders only 24 of 35 clear pairs of films rightly, and wrongly makes nitride faster than silica in dilute HF, and Ge slower than Si in H₂O₂.", "Water's own path also runs in such a bath, so a barrier above water's doesn't mean that this etchant slows the step.", "The etchant's parts start together, and the cost of bringing them together from a dilute bath is left out."], "members": [{"member": "Ge(OH)₃–SiH₃", "ωB97M-V": 72.8, "PBE0-D3(BJ)": 72.5, "r²SCAN-D4": 74.5, "LC-ωPBE-D3(BJ)": 87.1, "ωB97M-V in C-PCM": 64.2}, {"member": "Ge(SiH₃)(OH)₂–SiH₃", "ωB97M-V": 67.5, "PBE0-D3(BJ)": 64.9, "r²SCAN-D4": 66.1, "LC-ωPBE-D3(BJ)": 78.7, "ωB97M-V in C-PCM": 58.0}, {"member": "Ge(SiH₃)₂(OH)–SiH₃", "ωB97M-V": 84.2, "PBE0-D3(BJ)": 85.5, "r²SCAN-D4": 87.7, "LC-ωPBE-D3(BJ)": 95.2, "ωB97M-V in C-PCM": 82.1}, {"member": "Ge(SiH₃)₃–SiH₃", "ωB97M-V": 127.5, "PBE0-D3(BJ)": 124.6, "r²SCAN-D4": 119.9, "LC-ωPBE-D3(BJ)": 137.3, "ωB97M-V in C-PCM": 125.3}], "agreement": {"margin": 4.0, "all methods": {"on_each_member's_sign": {"agree": 4, "disagree": 0}, "on_each_pair's_order": {"agree": 6, "disagree": 0}}, "PBE0-D3(BJ) against ωB97M-V": {"on_each_member's_sign": {"agree": 4, "disagree": 0}, "on_each_pair's_order": {"agree": 6, "disagree": 0}, "mean_difference": -1.12, "mean_absolute_difference_as_percent_of_the_mean_size": 2.0, "mean_absolute_difference_in_changes_between_members_as_percent_of_their_mean_size": 7.8}, "r²SCAN-D4 against ωB97M-V": {"on_each_member's_sign": {"agree": 4, "disagree": 0}, "on_each_pair's_order": {"agree": 6, "disagree": 0}, "mean_difference": -0.95, "mean_absolute_difference_as_percent_of_the_mean_size": 4.0, "mean_absolute_difference_in_changes_between_members_as_percent_of_their_mean_size": 19.0}, "LC-ωPBE-D3(BJ) against ωB97M-V": {"on_each_member's_sign": {"agree": 4, "disagree": 0}, "on_each_pair's_order": {"agree": 6, "disagree": 0}, "mean_difference": 11.6, "mean_absolute_difference_as_percent_of_the_mean_size": 13.2, "mean_absolute_difference_in_changes_between_members_as_percent_of_their_mean_size": 7.2}, "ωB97M-V in C-PCM against ωB97M-V": {"on_each_member's_sign": {"agree": 4, "disagree": 0}, "on_each_pair's_order": {"agree": 6, "disagree": 0}, "mean_difference": -5.6, "mean_absolute_difference_as_percent_of_the_mean_size": 6.4, "mean_absolute_difference_in_changes_between_members_as_percent_of_their_mean_size": 14.9}}}]}